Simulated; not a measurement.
{"series": "Substitutional Ag at the ⟨100⟩ edge dislocation in bcc elements", "what_changes": "the host", "about": "These values are gathered from the members' own records, and the series may have further members that aren't given here. A pair of members is compared in the methods that have both. The methods disagree on it if two put it in opposite orders, each by more than any stated margin, and it's otherwise too close to tell if one is within that margin. Signs are counted likewise. A percentage is null where the mean size is within the margin. Agreement between methods doesn't show that they're right.", "quantities": [{"quantity": "the binding energy at the best place found, in eV (positive for attraction)", "methods_and_checks": ["Plane-wave PAW DFT, on periodic arrays of dislocations 1 to 4 nm apart. PBEsol relaxed the structures, or RPBE those of Fe, Co and Ni, and the other methods are single points. This kind of calculation narrowly missed its check against measurements. r²SCAN gave 9 of 13 bindings within a factor of 1.5 (median error 18%), while H in Al, N in Fe, O in Ta and Ag in Al were 36 to 70% too weak. Differences between like cases had 13 of 16 signs right, but a median error of 53%, where 50% was allowed. That covers only the hosts Al, Fe, Ni, Cu, Ag, Ta and W."], "members": [{"member": "Mo", "PBEsol": 1.31, "r²SCAN": 1.37, "RPBE": 1.34}, {"member": "Ta", "PBEsol": 0.62, "r²SCAN": 0.67, "RPBE": 0.58}, {"member": "W", "PBEsol": 1.67, "r²SCAN": 1.76, "RPBE": 1.68}], "agreement": {"margin": 0.03, "all methods": {"on_each_member's_sign": {"agree": 3, "disagree": 0}, "on_each_pair's_order": {"agree": 3, "disagree": 0}}, "r²SCAN against PBEsol": {"on_each_member's_sign": {"agree": 3, "disagree": 0}, "on_each_pair's_order": {"agree": 3, "disagree": 0}, "mean_difference": 0.0667, "mean_absolute_difference_as_percent_of_the_mean_size": 5.6, "mean_absolute_difference_in_changes_between_members_as_percent_of_their_mean_size": 3.8}, "RPBE against PBEsol": {"on_each_member's_sign": {"agree": 3, "disagree": 0}, "on_each_pair's_order": {"agree": 3, "disagree": 0}, "mean_difference": 0.0, "mean_absolute_difference_as_percent_of_the_mean_size": 2.2, "mean_absolute_difference_in_changes_between_members_as_percent_of_their_mean_size": 6.7}}}]}